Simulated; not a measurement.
{"formula": "Y2GeSi", "space_group": "Pmc2_1", "property": "plasma frequency and Fermi velocity", "method": {"name": "r²SCAN", "program": "The DFT code and BoltzTraP2 26.3.1", "known_error": "In our tests on 28 metals, its plasma frequencies missed the measured ones by 13% in the median and were mostly too high, most of all in the magnets Fe and FeSn, at 1.7 and 2.6 times the measured."}, "notes": ["BoltzTraP2 interpolated the bands from 210 irreducible k-points. The sums over the Fermi surface are at 300 K, without spin–orbit coupling. The plasma frequency is Drude's, unscreened. All electrons are taken to have one mean free path λ, which isn't calculated. Correlations that make electrons heavier are left out."], "structure": {"cell": {"a": 3.886, "b": 5.743, "c": 7.954}, "sites": [["Y", "2a", 0, 0.1313, 0], ["Y", "2b", 0.5, 0.3642, 0.3595], ["Ge", "2a", 0, 0.3848, 0.641], ["Si", "2b", 0.5, 0.1149, 0.7201]], "relaxed_in": "r²SCAN", "starting_structure": "a guess, made by putting other elements into another crystal's structure, and relaxing or resizing it with learned potentials"}, "values": {"plasma_frequency_eV": 3.64, "rms_fermi_velocity_1e5_m_per_s": 5.13, "resistivity_times_mean_free_path_1e-16_ohm_m2": 19.5, "lowest_plasma_frequency_eV": 2.29, "highest_plasma_frequency_eV": 5.27, "resistivity_times_mean_free_path_along_best_axis_1e-16_ohm_m2": 9.5, "resistivity_times_mean_free_path_along_worst_axis_1e-16_ohm_m2": 45.7}, "ground_state": {"method": "r²SCAN", "program": "dft", "energy_above_hull_meV_per_atom": 7, "magnetic_order": "none"}, "notes_on_the_results": {"notes": ["The plasma frequency is 5.27 eV along a, 2.61 along b and 2.29 along c, with a root mean square of 3.64. On their own k-mesh, these sums have 0.43 states per eV and atom at the Fermi level.", "The resistivity times λ is 9.50 × 10⁻¹⁶ Ω m² along a, 37.0 along b and 45.7 along c, with a harmonic mean of 19.5."]}, "run_times": {"this_property": ["r²SCAN single point with band energies (8 atoms, 240 k-points, bands at 84 k-points): 27 s on 4 vCPUs (Intel Xeon).", "r²SCAN single point with band energies, 2 runs (8 atoms, 240 k-points): 8 s (bands at 210 k-points) and 12 s (bands at 320 k-points) on 16 vCPUs.", "BoltzTraP2, band interpolation and Boltzmann transport, 2 runs (8 atoms, 5 bands): 3 s (84 irreducible k-points) and 3 s (210 irreducible k-points) on 4 vCPUs (AMD EPYC).", "Together these used 7.5 vCPU-minutes."]}}